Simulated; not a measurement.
{"subject": "Segregation of Ni to the (11-22)[1-100] symmetric tilt boundary of Ru (hcp)", "series": ["Guests at the (11-22)[1-100] symmetric tilt boundary of Ru (hcp), in which the guest changes", "Ni at the grain boundaries of Ru (hcp), in which the boundary changes", "Ni at the (11-22)[1-100] symmetric tilt boundary of hcp metals, in which the host changes"], "method": "Plane-wave PAW r²SCAN, at a cutoff of 480 eV, with no spin–orbit coupling, zero-point energy or entropy. The periodic cell has 176 sites and one guest for every 0.95 nm² of the boundary, 10.1 Å from its images. Its size is fixed, and its second boundary, whose atoms are held, is 12.7 Å away. The learned potential PET-MAD proposed forms at the boundary from 19 starts. r²SCAN relaxed 4 of those forms, mostly the likeliest to be lowest. The perfect crystal, in a cell of 96 sites, was searched likewise. The starts had the guest both on sites and in holes, and an atom that it replaces goes to the perfect crystal. A guest beside a vacancy wasn't tried, and a large one may lie lower there. Relaxations ran to 0.015 eV/Å, looser than the program's default, on 4 k-points with a Gaussian smearing of 0.25 eV. Each energy is a single point on 25 k-points, at a smearing of 0.15 eV, with a search for lower electronic states, extrapolated to no smearing. In those the program solves a few k-points and interpolates to the rest, which isn't its default, and the search's trials take a coarser mesh. The other cells' meshes are about as dense. The other methods are such single points on r²SCAN's lowest structures, scaled to their own volume of Ru: PBEsol (360 eV, lengths × 0.9954) and RPBE (360 eV, lengths × 1.0116). Neighbours are an element's atoms up to 1.25 times as far as its nearest. A segregation energy is a form's energy less that of the guest's lowest form in the perfect crystal, so a negative one means that the boundary binds it. Whether the guest would dissolve or precipitate isn't tested.", "known_errors": "In our tests on 14 cases in metals, twice the area moved the lowest segregation energy by 0.04 eV on average (6% of the mean size, and at most 0.20 eV), and the change in the work of separation by 0.05 eV on average (5% of the mean size, and at most 0.39 eV). Harder searches on other potentials found a form over 0.05 eV lower, in the bulk or at the boundary, in none of 40 random cases, and on the faces in 1 of 40.", "lab_check": "This sort missed its lab check, of segregation energies in metals. Differences between guests' enthalpies in one metal were off by 0.43 eV, or 139% of their measured size. The median of three of our higher-energy boundaries stood for a polycrystal. Ours is the lowest site's energy at 0 K, while a measurement is made hot, and averages over many sites.", "clean_boundary": {"method": "r²SCAN", "crystal": "hcp", "disorientation_deg": 64.8, "energy_J_m2": 0.768, "excess_volume_A": 0.13, "work_of_separation_J_m2": 6.07, "roomiest_hole_radius_A": 2.03, "roomiest_hole_radius_in_the_bulk_A": 1.89, "repeat_in_coincidence_cells": 1, "found_by": "A search of 2,347 trials on interatomic potentials, ranked by the learned PET-MAD, varied the grains' slide, the boundary's number of atoms and its repeat, at the crystal's composition. r²SCAN relaxed the lowest candidates, and this is the lowest of those that ended soundly, or the simplest that ties with it."}, "in_the_perfect_crystal": [{"form": "in place of Ru", "r²SCAN": {"site_without_the_guest": {"neighbours": "12 Ru at a mean 2.67 Å", "Voronoi_volume_A3": 13.5}, "guest_to_neighbours_A": {"Ru": [2.63, 2.63, 2.63, 2.63, 2.63, 2.63, 2.69, 2.69, 2.69, 2.69, 2.69, 2.7]}, "guest_Voronoi_volume_A3": 13.3, "largest_move_of_the_host_A": 0.02, "guest_Bader_charge_e": 0.01}}], "at_the_boundary": [{"form": "in place of Ru, 1.2 Å from the plane", "such_places_per_nm2": 16.92, "r²SCAN": {"site_without_the_guest": {"neighbours": "11 Ru at a mean 2.66 Å", "Voronoi_volume_A3": 13.8}, "guest_to_neighbours_A": {"Ru": [2.5, 2.59, 2.6, 2.6, 2.63, 2.64, 2.64, 2.65, 2.66, 2.75, 2.76]}, "guest_Voronoi_volume_A3": 13.5, "largest_move_of_the_host_A": 0.04, "guest_Bader_charge_e": 0.01, "segregation_energy_eV": -0.17}}, {"form": "in place of Ru, 3.5 Å from the plane (the tightest site)", "such_places_per_nm2": 16.92, "r²SCAN": {"site_without_the_guest": {"neighbours": "12 Ru at a mean 2.67 Å", "Voronoi_volume_A3": 13.4}, "guest_to_neighbours_A": {"Ru": [2.61, 2.62, 2.62, 2.63, 2.64, 2.65, 2.65, 2.67, 2.68, 2.68, 2.7, 2.73]}, "guest_Voronoi_volume_A3": 13.3, "largest_move_of_the_host_A": 0.04, "guest_Bader_charge_e": 0.01, "segregation_energy_eV": -0.13}}, {"form": "in place of Ru, on the plane (the roomiest site)", "such_places_per_nm2": 8.46, "r²SCAN": {"site_without_the_guest": {"neighbours": "12 Ru at a mean 2.71 Å", "Voronoi_volume_A3": 14.2}, "guest_to_neighbours_A": {"Ru": [2.6, 2.66, 2.67, 2.67, 2.69, 2.69, 2.71, 2.72, 2.73, 2.74, 2.74, 2.74]}, "guest_Voronoi_volume_A3": 14.1, "largest_move_of_the_host_A": 0.03, "guest_Bader_charge_e": 0.02, "segregation_energy_eV": -0.08}}, {"form": "in place of Ru, 2.3 Å from the plane", "such_places_per_nm2": 16.92, "r²SCAN": {"site_without_the_guest": {"neighbours": "12 Ru at a mean 2.68 Å", "Voronoi_volume_A3": 13.6}, "guest_to_neighbours_A": {"Ru": [2.6, 2.63, 2.63, 2.64, 2.64, 2.66, 2.66, 2.7, 2.7, 2.7, 2.72, 2.72]}, "guest_Voronoi_volume_A3": 13.4, "largest_move_of_the_host_A": 0.03, "guest_Bader_charge_e": 0.01, "segregation_energy_eV": -0.04}}], "lowest_form": {"segregation_energy_eV": {"r²SCAN": -0.17, "PBEsol": -0.18, "RPBE": -0.16}, "agreement": "The methods agree on the sign. In r²SCAN, PBEsol and RPBE the boundary binds the guest. They span 0.02 eV, or 11% of the largest."}, "cohesion": {"method": "The cell is parted at the weakest cut that was found for the clean boundary (others may be as weak) by 13 Å of vacuum, with a dipole correction, and relaxed. The change in the work of separation is the guest's energy on the faces less that in its lowest form at the boundary (Rice and Wang's measure), so a positive one strengthens it and a negative one embrittles it. This is ideal brittle parting, with no plasticity, and it matters only as far as the guest gathers there. r²SCAN relaxed 3 of the potential's forms on the faces.", "lab_check": "This sort passed its lab check, of the sign of a guest's effect on cohesion in metals. Most of those measurements are loose, and the size of the change is unchecked.", "doubts": ["Some of these results are doubtful; see the notes after them."], "with_the_guest_in_its_lowest_form_on_or_just_under_either_face": {"form": "in place of Ru, in the outermost plane of a face", "r²SCAN": {"site_without_the_guest": {"neighbours": "7 Ru at a mean 2.61 Å"}, "guest_to_neighbours_A": {"Ru": [2.47, 2.52, 2.55, 2.6, 2.6, 2.61, 2.63]}, "largest_move_of_the_host_A": 0.03, "guest_Bader_charge_e": -0.03, "change_in_work_function_eV": 0.01, "segregation_energy_eV": -0.73}, "change_in_work_of_separation_eV_per_guest": {"r²SCAN": -0.56, "PBEsol": -0.6, "RPBE": -0.56}, "at_this_coverage": {"r²SCAN": {"J_m2": -0.09, "percent_of_the_clean_work": -1.6}}, "agreement": "The methods agree on the sign. In r²SCAN, PBEsol and RPBE it lowers the work of separation of the boundary. They span 0.04 eV, or 7% of the largest."}, "with_the_guest_left_where_that_cut_finds_it": "the same form", "notes_on_the_results": {"doubts": ["In r²SCAN, on the faces, the cell without the guest is magnetic, which may be an artefact."]}}, "structure": {"about": "The lowest form at the boundary, relaxed in r²SCAN, in Å, from the guest outwards. The boundary is normal to z.", "cell": [[9.367, 5.048, 0.0], [0.0, 10.095, 0.0], [0.0, 0.0, 25.381]], "atoms": "Ni 0.00 0.00 0.00; Ru -0.02 0.01 2.50; Ru -0.79 1.11 -2.20; Ru 1.51 1.85 -1.03; Ru -0.79 -2.48 0.06; Ru -0.01 -1.41 -2.22; Ru 1.51 -1.76 1.27; Ru 2.33 -0.68 -1.04; Ru -0.80 2.52 0.03; Ru -2.34 -0.70 -1.04; Ru -2.32 0.73 1.29; Ru 2.33 0.74 1.28; Ru -0.82 -2.51 2.54; Ru -0.81 2.54 2.53; Ru 1.54 0.39 -3.33; Ru 1.53 -3.22 -1.03; Ru -3.16 1.83 -1.03; Ru 1.52 3.28 1.28; Ru -3.16 -1.78 1.28; Ru -0.01 3.63 -2.21; Ru 1.51 1.82 3.60; Ru 2.34 -0.69 3.61; Ru -2.35 -0.69 3.61; Ru -0.80 -0.35 -4.50; Ru -0.80 -3.93 -2.21; Ru 2.32 -2.13 -3.34; Ru -3.14 0.39 -3.34; Ru 3.89 1.11 -2.21; Ru 3.87 -2.51 0.04; Ru -2.36 -2.14 -3.34; Ru -3.15 -3.22 -1.04; Ru 3.87 2.54 0.04; Ru 4.68 0.02 0.04; Ru -3.16 3.27 1.29; Ru -0.80 1.11 4.77; Ru -0.02 -1.41 4.77; Ru -0.02 2.17 -4.49; Ru 2.32 2.91 -3.33; Ru -2.36 2.91 -3.34; Ru -0.01 -5.03 0.04; Ru 2.34 4.35 -1.04; Ru -2.34 -4.30 1.28; Ru 1.52 -3.22 3.61; Ru -3.16 1.83 3.60; Ru 3.86 -2.51 2.53; Ru 3.87 2.54 2.53; Ru 4.67 0.02 2.53; Ru -0.02 -2.87 -4.48; Ru 4.66 -1.41 -2.21; Ru -4.68 -1.41 -2.21; Ru -0.01 -5.03 2.54; Ru -3.17 -3.22 3.61; Ru 1.54 -1.06 -5.62; Ru 3.88 -0.35 -4.49; Ru -0.02 3.63 4.79; Ru 1.54 0.39 5.90; Ru 2.34 4.35 3.61; Ru 2.33 1.46 -5.62; Ru -0.81 -3.94 4.79; Ru 3.87 1.11 4.79; Ru -2.36 1.46 -5.62; Ru -2.34 -5.75 -1.03; Ru 2.33 5.80 1.29; Ru -3.14 -1.06 -5.62; Ru -3.14 -4.66 -3.33; Ru 1.55 5.44 -3.33; Ru 2.32 -2.13 5.91; Ru -3.14 0.39 5.91; Ru -2.37 -2.13 5.91; Ru -0.02 0.72 -6.78; Ru 4.66 -1.41 4.79; Ru 4.67 2.17 -4.49; Ru 4.68 5.07 0.04; Ru 2.32 2.91 5.91; Ru -2.36 2.91 5.90; Ru -0.80 -1.80 -6.77; Ru 1.54 3.98 -5.61; Ru 2.32 -3.58 -5.62; Ru -0.80 -5.39 -4.49; Ru -2.36 -3.58 -5.62; Ru -0.80 -0.35 7.06; Ru -2.35 -5.74 3.61; Ru 4.68 5.07 2.53; Ru -0.02 2.17 7.07; Ru -0.80 3.25 -6.78; Ru 3.89 4.70 -4.49; Ru 4.67 3.63 4.79; Ru 3.88 6.16 -2.21; Ru -0.02 -2.87 7.07; Ru 3.88 -1.80 -6.78; Ru -0.02 -4.32 -6.78; Ru 3.88 -0.35 7.07; Ru -3.15 -4.66 5.91; Ru 1.54 5.44 5.90; Ru 2.32 0.01 -7.90; Ru -2.36 0.01 -7.90; Ru 4.66 0.73 -6.78; Ru 1.54 -1.06 8.19; Ru 1.54 -2.52 -7.90; Ru 1.54 2.53 -7.90; Ru 3.88 3.25 -6.78; Ru 2.32 1.46 8.19; Ru -2.36 1.46 8.19; Ru 3.87 6.16 4.79; Ru 4.66 2.18 7.07; Ru -3.14 -1.06 8.19; Ru -3.15 -2.52 -7.90; Ru -3.15 2.53 -7.90; Ru -3.14 -6.11 -5.62; Ru -0.80 -5.40 7.07; Ru 0.00 -0.72 -9.08; Ru 2.32 -3.59 8.19; Ru 1.54 3.99 8.19; Ru -2.36 -3.59 8.19; Ru -0.82 1.81 -9.08; Ru 3.88 4.70 7.07; Ru -0.02 0.73 9.35; Ru -0.80 -1.80 9.35; Ru 2.32 5.05 -7.90; Ru -2.36 -5.04 -7.90; Ru -0.82 -3.24 -9.08; Ru 4.67 7.22 -4.49; Ru -0.80 3.25 9.35; Ru 3.86 1.81 -9.08; Ru 4.66 5.77 -6.78; Ru 0.00 4.33 -9.08; Ru 4.68 -0.72 -9.08; Ru 3.88 -1.80 9.35; Ru -0.02 -4.32 9.35; Ru 1.53 1.10 -10.16; Ru 4.66 0.72 9.35; Ru 2.33 -1.43 -10.16; Ru -2.35 -1.43 -10.16; Ru 3.88 3.25 9.35; Ru -3.14 -6.11 8.19; Ru -3.16 1.10 -10.16; Ru 2.32 0.01 10.47; Ru -2.36 0.01 10.47; Ru 1.54 -2.52 10.47; Ru 1.54 2.53 10.47; Ru 1.53 -3.95 -10.16; Ru 2.33 3.62 -10.16; Ru -2.35 3.62 -10.16; Ru 4.68 4.33 -9.08; Ru 4.66 7.22 7.07; Ru -3.15 -2.52 10.47; Ru -3.15 2.53 10.47; Ru -3.16 -3.95 -10.16; Ru -0.82 0.36 -11.40; Ru 0.00 -2.16 -11.40; Ru 0.00 -0.72 11.65; Ru 0.00 2.89 -11.40; Ru -0.82 1.81 11.65; Ru 2.32 5.05 10.47; Ru -2.36 -5.04 10.47; Ru 4.66 5.77 9.35; Ru 3.86 6.85 -9.08; Ru 3.86 0.36 -11.40; Ru -0.82 -3.24 11.65; Ru -0.82 -4.68 -11.40; Ru 3.86 1.81 11.65; Ru 0.00 4.33 11.65; Ru 4.68 -2.16 -11.40; Ru 4.68 -0.72 11.65; Ru 4.68 2.89 -11.40; Ru 1.53 1.10 -12.65; Ru 2.33 -1.43 -12.65; Ru -2.35 -1.43 -12.65; Ru -3.16 1.10 -12.65; Ru 3.86 5.41 -11.40; Ru 4.68 4.33 11.65; Ru 1.53 -3.95 -12.65; Ru 2.33 3.62 -12.65; Ru -2.35 3.62 -12.65; Ru -3.16 -3.95 -12.65; Ru 3.86 6.85 11.65"}, "run_times": ["relaxations with the learned potential PET-MAD, which propose the guest's sites, 3 runs (96 to 176 atoms): 163 to 200 s each on 16 vCPUs (AMD EPYC).", "r²SCAN relaxation, 3 runs (96 to 97 atoms): 82 to 1,043 s each on 8 vCPUs (AMD EPYC).", "r²SCAN single point, with a search for lower electronic states, in the DFT code (96 atoms): 746 s on 8 vCPUs (AMD EPYC).", "r²SCAN single point, with a search for lower electronic states, in the DFT code, 2 runs (96 to 176 atoms): 28 to 116 s each on one H100.", "PBEsol stresses of the perfect crystal, for its lattice, in the DFT code (2 atoms): 13 s on 16 vCPUs (AMD EPYC).", "PBEsol single point, with a search for lower electronic states, in the DFT code, 2 runs (96 atoms): 368 to 406 s each on 8 vCPUs (AMD EPYC).", "RPBE stresses of the perfect crystal, for its lattice, in the DFT code (2 atoms): 13 s on 16 vCPUs (AMD EPYC).", "RPBE single point, with a search for lower electronic states, in the DFT code, 2 runs (96 atoms): 480 to 486 s each on 8 vCPUs (AMD EPYC).", "r²SCAN relaxation, 5 runs (176 atoms): 284 to 816 s each on 16 vCPUs (AMD EPYC, Intel Xeon).", "r²SCAN relaxation, in which at least one calculation stopped for want of memory: 640 s on 16 vCPUs (AMD EPYC).", "r²SCAN relaxation, 5 runs (176 to 177 atoms): 316 to 13,602 s each on 32 vCPUs (AMD EPYC, Intel Xeon).", "r²SCAN single point, with a search for lower electronic states, in the DFT code (176 atoms): 1,911 s on 16 vCPUs (AMD EPYC).", "r²SCAN single point, with a search for lower electronic states, in the DFT code, 4 runs (176 atoms): 604 to 1,945 s each on 32 vCPUs (Intel Xeon).", "PBEsol single point, with a search for lower electronic states, in the DFT code (176 atoms): 1,298 s on 16 vCPUs (Intel Xeon).", "PBEsol single point, with a search for lower electronic states, in the DFT code, 2 runs (176 atoms): 24 to 25 s each on one H200.", "RPBE single point, with a search for lower electronic states, in the DFT code (176 atoms): 1,454 s on 16 vCPUs (Intel Xeon).", "RPBE single point, with a search for lower electronic states, in the DFT code, 2 runs (176 atoms): 25 to 33 s each on one H200.", "r²SCAN relaxation (176 atoms): 209 s on one H200.", "r²SCAN single point, with a search for lower electronic states, in the DFT code (176 atoms): 371 s on one H200.", "PBEsol single point, with a search for lower electronic states, in the DFT code (176 atoms): 31 s on one H100.", "RPBE single point, with a search for lower electronic states, in the DFT code (176 atoms): 29 s on one H100."]}